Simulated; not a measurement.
{"formula": "BaNi4Si12", "space_group": "Im-3", "property": "Bader charges", "method": {"name": "r²SCAN, with Bader's analysis of the density", "program": "our DFT code", "known_error": "In our tests on over 100 crystals, our DFT code's and VASP's mean charges of an element differed by 0.01 e in the median, and by about 0.3 e at most, in perchlorates, where our DFT code's match a calculation with all the electrons."}, "notes": ["A Bader charge is not an oxidation state: in a salt it's usually smaller, and in an alloy it also counts how the atoms share the space.", "Our own script averages the atoms' charges, and gives any maximum of the density on a bond between two like atoms of a non-metal or metalloid to those atoms.", "Electrons between the atoms, as in an electride, count as an atom's unless the density has a maximum there."], "values": {"mean_charges_e": {"Ba": 1.13, "Ni": -0.81, "Si": 0.18}, "mean_basin_volumes_Å3": {"Ba": 21.6, "Ni": 14.3, "Si": 15.9}}, "structure": {"cell": {"a": 8.145}, "sites": [["Ba", "2a", 0, 0, 0], ["Ni", "8c", 0.25, 0.25, 0.25], ["Si", "24g", 0, 0.169, 0.3551]], "relaxed_in": "r²SCAN", "starting_structure": "a guess, made by putting other elements into a known structure and scaling its cell"}, "ground_state": {"method": "r²SCAN", "program": "our DFT code", "energy_above_hull_meV_per_atom": 250, "magnetic_order": "none"}, "run_times": {"this_property": ["Our DFT code, r²SCAN single point with Bader charges (17 atoms, 7×7×7 k-mesh): 46 s on 4 vCPUs (AMD EPYC)."]}}